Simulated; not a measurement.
{"property": "local vibrational modes of a defect", "host": "monoclinic HfO₂", "formula": "HfO2", "defect": "Sn on a site of Hf paired with an interstitial N", "symbol": "Sn_Hf–N_i", "charge": "0", "space_group_of_the_host": "P2_1/c", "series": ["Local modes of an interstitial N paired with another defect, in monoclinic HfO₂", "Local modes of Sn_Hf–N_i in monoclinic HfO₂, by charge", "Local modes of Sn_Hf–N_i(0) across hosts"], "method": "Every value is calculated by DFT, and not measured, in the plane-wave PAW program VASP 6.6.1, and is in the meta-GGA r²SCAN unless it's under another method's name. The cell has 96 sites, on the lattice of r²SCAN in our DFT code, with one mean-value k-point, a cutoff of 500 eV and the PAW files Hf_sv_GW, N_GW_new, O_GW_new and Sn_d. Each run began with a rough one in PBEsol. The form and spin that it starts from were the lowest at this charge in HSE06, in a search of many sites, shapes and spins in our DFT code, on an earlier build, in which this charge is stable for some Fermi levels. That leaves out states whose carrier spreads into the host's bands. Such a search misses a lower form in about 4% of cases. r²SCAN relaxed that start, and moved the light atom (N#1) by ±0.02 Å along three axes. The other force constants began as the perfect supercell's in r²SCAN, with guessed springs for new bonds. Those that a local mode needs were then calculated, by further moves along it, until at least 95% of it lay along calculated moves. That analysis is by our own code. To compare methods, the screened hybrid HSE06 and the GGAs PBEsol and RPBE were each set to relax the defect in that cell, and to move it there along the highest of those modes, up to three (only the highest of a degenerate set), allowing for a small change in their shape. All keep that one lattice. Each method's own would change its values. There is no dispersion term, spin–orbit coupling, temperature or zero-point expansion of the lattice.", "lab_check": "For modes of heavier atoms, r²SCAN passed a check against 45 measured lines in semiconductors, with none in an oxide. It found no mode for one. Its harmonic values of the rest were 2.0% off on average and 9% at worst, and its changes between defects in one host were 8% off, with the right sign in 269 of the 270 that were over 3%. HSE06 was about 2% off, and PBEsol and RPBE 3 to 4% too low. Over both H and heavier atoms, 45 isotope shifts were 4.6% off. Most of the measured lines were read in abstracts, reviews and tables, and no mode in a gap of the host's bands was among them.", "known_error": "In 95 defects in oxides, nitrides and other crystals with wide gaps, a cell of about twice this size changed local modes by 0.5% on average and 2.6% at most, but for one that relaxed otherwise. A 2×2×2 k-mesh changed those of about 120 defects by 0.2% on average and 3% at most. Harder PAW files at 950 eV changed 115 defects' modes by 0.5% on average and 7% at most. Moving every atom changed three defects' by at most 0.2%. A mode near a band's edge can count as local in one cell and not in another, and one can be missed if it's weakly localised, above all in a gap, or if it lies mostly on a displaced neighbour. Under 1,000 cm⁻¹ HSE06's values, which come from its forces, are now and then rough. ", "definitions": "A local mode here lies outside the perfect crystal's phonon bands (over 1% above their top, or in a gap and 2.5% clear of them), and has at least 30% of its kinetic energy on the light atoms and their neighbours. The defect's other atoms may have modes of their own, which are given apart, and only where they were calculated and lie over 2% above the bands. The point group is that of the atoms within about 3 Å of the defect, to 0.05 Å. Modes that it makes degenerate are given as one, at their mean, since the cell's shape and its k-points can split them, and can lower the point group too. Wavenumbers are harmonic unless they're called anharmonic, and are for each element's commonest isotope. Whether a mode shows in infrared absorption or Raman scattering isn't calculated. A light atom's force constants and own wavenumbers are with every other atom held, along its three principal axes, and aren't lines of a spectrum. Its quartiles are those of the wavenumbers among which its kinetic energy along that axis is shared once all atoms move. Inside the host's bands these are rough, since they rest mostly on the perfect crystal's force constants, and are no sharp lines. A small v is a vacancy.", "structure_in_r²SCAN": {"shape": "One O lies between the sites, with 1 N at 1.33 Å, 2 Hf at 2.15 to 2.46 Å, 4 O at 2.40 to 2.63 Å and 1 Sn at 2.69 Å. One Sn lies on a 7-fold site of Hf, with 6 O at 2.02 to 2.63 Å and 1 N at 2.09 Å. One N lies on a 3-fold site of O, with 1 O at 1.33 Å, 1 Sn at 2.09 Å and 2 Hf at 2.23 to 2.40 Å.", "point_group": "C1", "atoms_Å": {"N#1": "0.000 0.000 0.000", "O#2": "-0.082 0.846 1.025", "Sn#3": "-1.121 -1.617 0.701", "Hf#4": "1.828 1.272 0.130", "Hf#5": "-0.706 0.791 -2.158"}, "largest_force_left_eV/Å": 0.008}, "electrons_in_r²SCAN": {"net_spin_μB": 1, "moments_in_the_atoms'_spheres_μB": {"N#1": 0.4, "O#2": 0.32}, "least_gap_within_one_spin_at_the_k_point_eV": 1.75, "energies_of_other_net_spins_above_it_unrelaxed_eV": {"3 μB": 4.01}}, "top_of_the_host's_phonon_bands_in_r²SCAN": "820 cm⁻¹, from the force constants of a perfect cell of 144 sites. Those lack the long-range field of the longest longitudinal optical waves, which may lie higher, or in a gap. Without that field a gap among the optical bands can also close, and a mode in it then isn't listed.", "local_modes": [{"r²SCAN_wavenumber_cm⁻¹": 1181, "degeneracy": 1, "lies": "44% above the host's phonon bands", "motion": "It mainly stretches O#2–N#1.", "shares_of_its_kinetic_energy": {"N#1": 0.5, "O#2": 0.5}, "moves_for_a_longest_of_1": {"N#1": "-0.01 -0.66 -0.75", "O#2": "-0.07 0.61 0.70"}, "changes_of_bonds_with_those_moves": {"N#1–O#2": 1.93, "N#1–Sn#3": -0.26, "N#1–Hf#4": 0.43, "N#1–Hf#5": -0.46}, "isotopes_in_r²SCAN": [{"change": "¹⁵N in place of ¹⁴N at N#1", "wavenumber_cm⁻¹": 1161, "shift_cm⁻¹": -19.8}, {"change": "¹⁸O in place of ¹⁶O at O#2", "wavenumber_cm⁻¹": 1148, "shift_cm⁻¹": -32.9}], "by_method_cm⁻¹": {"r²SCAN": 1181, "HSE06": 1273, "PBEsol": 1174, "RPBE": 1152}, "methods'_range_as_%_of_their_mean": 10.1}], "light_atoms_in_r²SCAN": [{"atom": "N#1", "neighbours_Å": {"O#2": 1.332, "Sn#3": 2.088, "Hf#4": 2.231, "Hf#5": 2.404}, "principal_axes": [{"axis": "0.08 0.70 0.71", "force_constant_eV/Å²": 38.4, "own_wavenumber_cm⁻¹": 863, "quartiles_cm⁻¹": [220, 750, 1180]}, {"axis": "0.52 0.58 -0.62", "force_constant_eV/Å²": 20.7, "own_wavenumber_cm⁻¹": 635, "quartiles_cm⁻¹": [610, 670, 680]}, {"axis": "0.85 -0.42 0.32", "force_constant_eV/Å²": 6.86, "own_wavenumber_cm⁻¹": 365, "quartiles_cm⁻¹": [290, 340, 420]}]}], "bonds_by_method_Å": {"N#1–O#2": {"r²SCAN": 1.332, "HSE06": 1.314, "PBEsol": 1.328, "RPBE": 1.339}}, "host_crystal": {"primitive_cell_Å": ["5.1136 0.0000 -0.0068", "0.0000 5.1816 0.0000", "-0.8647 0.0000 5.2237"], "supercell_matrices": {"96 sites": [[0, 0, -2], [2, 0, 1], [-1, -2, 0]]}}, "run_times": ["r²SCAN relaxation, force constants and local modes, in VASP, in the small cell (97 atoms): 2,643 s on 32 vCPUs (Intel Xeon).", "HSE06 relaxation and displacements, in VASP, in the small cell (97 atoms): 7,789 s on 32 vCPUs (AMD EPYC).", "PBEsol relaxation and displacements, in VASP, in the small cell (97 atoms): 1,353 s on 32 vCPUs (AMD EPYC).", "RPBE relaxation and displacements, in VASP, in the small cell (97 atoms): 1,029 s on 32 vCPUs (Intel Xeon).", "r²SCAN single point at another spin, in VASP, in the small cell (97 atoms): 274 s on 32 vCPUs (Intel Xeon)."]}